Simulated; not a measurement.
{"series": "Paramagnetic defects on a site of Ti in tetragonal SrTiO₃, at the charge 0", "what_changes": "what is there (a small v is a vacancy)", "about": "These values are gathered from the members' own records, and the series may have further members that aren't given here. A pair of members is compared in the methods that have both. The methods disagree on it if two put it in opposite orders, each by more than any stated margin, and it's otherwise too close to tell if one is within that margin. Signs are counted likewise. A percentage is null where the mean size is within the margin. Agreement between methods doesn't show that they're right.", "quantities": [{"quantity": "the principal hyperfine coupling of ¹⁷O, for the shell and along the axis where it's largest in HSE06, in MHz", "methods_and_checks": ["These are calculated by DFT in VASP, in HSE06, a dielectric-dependent PBE0, r²SCAN and PBEsol, all at HSE06's static structure, with no spin–orbit coupling. Even in the hybrids, a small isotropic part can be off by tens of per cent or more for that reason, as each record's tests on radicals show. Each cell has one k-point. For the same spin density a coupling goes as 1/S. Against measured couplings, HSE06's median error in size was 7% for nuclei other than transition-metal guests' own, which passed our check, and 39% for those, which missed it: d³ and d⁵ ions were too small, and the d⁷ and d⁸ ions of Co, Ni and Cu too large."], "members": [{"member": "Ag_Ti, S = 1/2", "note": "its own record has a further note; never the lowest charge", "HSE06": -156.0, "DD-PBE0": -148.0, "r²SCAN": -155.0, "PBEsol": -129.0}, {"member": "Al_Ti, S = 1/2", "note": "its own record has a further note; never the lowest charge", "HSE06": -257.0, "DD-PBE0": -227.0, "r²SCAN": -228.0, "PBEsol": -135.0}, {"member": "Au_Ti, S = 1/2", "note": "its own record has a further note; never the lowest charge", "HSE06": -182.0, "DD-PBE0": -175.0, "r²SCAN": -182.0, "PBEsol": -156.0}, {"member": "Co_Ti, S = 1/2", "note": "its own record has a further note", "HSE06": -40.6, "DD-PBE0": -42.2, "r²SCAN": -46.8, "PBEsol": -44.8}, {"member": "Cr_Ti, S = 1", "note": "its own record has a further note; a core term was replaced from the other methods", "HSE06": 13.4, "DD-PBE0": 12.8, "r²SCAN": 12.3, "PBEsol": 11.6}, {"member": "Ir_Ti, S = 1/2", "note": "its own record has a further note; the PAW file's error in its metal's a is large", "HSE06": -37.1, "DD-PBE0": -36.5, "r²SCAN": -43.7, "PBEsol": -34.4}, {"member": "Mn_Ti, S = 3/2", "note": "its own record has a further note", "HSE06": 9.0, "DD-PBE0": 8.18, "r²SCAN": 5.45, "PBEsol": 7.54}, {"member": "Mo_Ti, S = 1", "note": "its own record has a further note; the PAW file's error in its metal's a is large", "HSE06": 6.1, "DD-PBE0": 5.72, "r²SCAN": 3.69, "PBEsol": 4.87}, {"member": "Os_Ti, S = 1", "note": "its own record has a further note; the PAW file's error in its metal's a is large", "HSE06": -12.1, "DD-PBE0": -11.2, "r²SCAN": -17.7, "PBEsol": -8.85}, {"member": "Re_Ti, S = 3/2", "note": "its own record has a further note; the PAW file's error in its metal's a is large", "HSE06": 4.93, "DD-PBE0": 4.79, "r²SCAN": 0.91, "PBEsol": 4.8}, {"member": "Rh_Ti, S = 1/2", "note": "its own record has a further note", "HSE06": -42.9, "DD-PBE0": -42.3, "r²SCAN": -48.9, "PBEsol": -39.2}, {"member": "Ru_Ti, S = 1", "note": "its own record has a further note", "HSE06": -15.3, "DD-PBE0": -14.2, "r²SCAN": -21.2, "PBEsol": -11.7}, {"member": "Tc_Ti, S = 3/2", "note": "its own record has a further note", "HSE06": 5.4, "DD-PBE0": 5.63, "r²SCAN": 1.91, "PBEsol": 6.37}, {"member": "V_Ti, S = 1/2", "note": "its own record has a further note", "HSE06": 9.14, "DD-PBE0": 7.89, "r²SCAN": 10.4, "PBEsol": 5.11}], "agreement": {"margin": 1.0, "all methods": {"on_each_member's_sign": {"agree": 13, "disagree": 0, "too_close_to_tell": 1}, "on_each_pair's_order": {"agree": 82, "disagree": 5, "too_close_to_tell": 4}}, "DD-PBE0 against HSE06": {"on_each_member's_sign": {"agree": 14, "disagree": 0}, "on_each_pair's_order": {"agree": 86, "disagree": 0, "too_close_to_tell": 5}, "mean_difference": 3.12, "mean_absolute_difference_as_percent_of_the_mean_size": 6.7, "mean_absolute_difference_in_changes_between_members_as_percent_of_their_mean_size": 7.7}, "r²SCAN against HSE06": {"on_each_member's_sign": {"agree": 13, "disagree": 0, "too_close_to_tell": 1}, "on_each_pair's_order": {"agree": 88, "disagree": 0, "too_close_to_tell": 3}, "mean_difference": -0.972, "mean_absolute_difference_as_percent_of_the_mean_size": 9.6, "mean_absolute_difference_in_changes_between_members_as_percent_of_their_mean_size": 8.7}, "PBEsol against HSE06": {"on_each_member's_sign": {"agree": 14, "disagree": 0}, "on_each_pair's_order": {"agree": 82, "disagree": 3, "too_close_to_tell": 6}, "mean_difference": 12.6, "mean_absolute_difference_as_percent_of_the_mean_size": 25.5, "mean_absolute_difference_in_changes_between_members_as_percent_of_their_mean_size": 29.5}}}, {"quantity": "the principal hyperfine coupling of ⁸⁷Sr, for the shell and along the axis where it's largest in HSE06, in MHz", "methods_and_checks": ["These are calculated by DFT in VASP, in HSE06, a dielectric-dependent PBE0, r²SCAN and PBEsol, all at HSE06's static structure, with no spin–orbit coupling. Even in the hybrids, a small isotropic part can be off by tens of per cent or more for that reason, as each record's tests on radicals show. Each cell has one k-point. For the same spin density a coupling goes as 1/S. Against measured couplings, HSE06's median error in size was 7% for nuclei other than transition-metal guests' own, which passed our check, and 39% for those, which missed it: d³ and d⁵ ions were too small, and the d⁷ and d⁸ ions of Co, Ni and Cu too large."], "members": [{"member": "Ag_Ti, S = 1/2", "note": "its own record has a further note; never the lowest charge", "HSE06": 0.82, "DD-PBE0": 0.76, "r²SCAN": 1.38, "PBEsol": 0.82}, {"member": "Al_Ti, S = 1/2", "note": "its own record has a further note; never the lowest charge", "HSE06": 3.54, "DD-PBE0": 3.48, "r²SCAN": 3.84, "PBEsol": 2.33}, {"member": "Au_Ti, S = 1/2", "note": "its own record has a further note; never the lowest charge", "HSE06": 0.76, "DD-PBE0": 0.72, "r²SCAN": 1.26, "PBEsol": 0.74}, {"member": "Co_Ti, S = 1/2", "note": "its own record has a further note", "HSE06": -2.4, "DD-PBE0": -2.72, "r²SCAN": -2.51, "PBEsol": -2.59}, {"member": "Ir_Ti, S = 1/2", "note": "its own record has a further note; the PAW file's error in its metal's a is large", "HSE06": -0.6, "DD-PBE0": -0.74, "r²SCAN": -0.88, "PBEsol": -1.0}, {"member": "Mn_Ti, S = 3/2", "note": "its own record has a further note", "HSE06": -0.54, "DD-PBE0": -0.6, "r²SCAN": -0.78, "PBEsol": -0.82}, {"member": "Rh_Ti, S = 1/2", "note": "its own record has a further note", "HSE06": -0.9, "DD-PBE0": -1.03, "r²SCAN": -1.14, "PBEsol": -1.21}, {"member": "Ru_Ti, S = 1", "note": "its own record has a further note", "HSE06": -0.56, "DD-PBE0": -0.69, "r²SCAN": -0.93, "PBEsol": -1.03}], "agreement": {"margin": 1.0, "all methods": {"on_each_member's_sign": {"agree": 2, "disagree": 0, "too_close_to_tell": 6}, "on_each_pair's_order": {"agree": 21, "disagree": 0, "too_close_to_tell": 7}}, "DD-PBE0 against HSE06": {"on_each_member's_sign": {"agree": 2, "disagree": 0, "too_close_to_tell": 6}, "on_each_pair's_order": {"agree": 21, "disagree": 0, "too_close_to_tell": 7}, "mean_difference": -0.118, "mean_absolute_difference_as_percent_of_the_mean_size": 9.3, "mean_absolute_difference_in_changes_between_members_as_percent_of_their_mean_size": 4.9}, "r²SCAN against HSE06": {"on_each_member's_sign": {"agree": 2, "disagree": 0, "too_close_to_tell": 6}, "on_each_pair's_order": {"agree": 21, "disagree": 0, "too_close_to_tell": 7}, "mean_difference": 0.015, "mean_absolute_difference_as_percent_of_the_mean_size": 25.7, "mean_absolute_difference_in_changes_between_members_as_percent_of_their_mean_size": 22.4}, "PBEsol against HSE06": {"on_each_member's_sign": {"agree": 2, "disagree": 0, "too_close_to_tell": 6}, "on_each_pair's_order": {"agree": 21, "disagree": 0, "too_close_to_tell": 7}, "mean_difference": -0.36, "mean_absolute_difference_as_percent_of_the_mean_size": 28.5, "mean_absolute_difference_in_changes_between_members_as_percent_of_their_mean_size": 21.0}}}, {"quantity": "the principal hyperfine coupling of ⁴⁷Ti, for the shell and along the axis where it's largest in HSE06, in MHz", "methods_and_checks": ["These are calculated by DFT in VASP, in HSE06, a dielectric-dependent PBE0, r²SCAN and PBEsol, all at HSE06's static structure, with no spin–orbit coupling. Even in the hybrids, a small isotropic part can be off by tens of per cent or more for that reason, as each record's tests on radicals show. Each cell has one k-point. For the same spin density a coupling goes as 1/S. Against measured couplings, HSE06's median error in size was 7% for nuclei other than transition-metal guests' own, which passed our check, and 39% for those, which missed it: d³ and d⁵ ions were too small, and the d⁷ and d⁸ ions of Co, Ni and Cu too large."], "members": [{"member": "Ag_Ti, S = 1/2", "note": "its own record has a further note; never the lowest charge", "HSE06": -16.7, "DD-PBE0": -16.6, "r²SCAN": -18.5, "PBEsol": -15.5}, {"member": "Al_Ti, S = 1/2", "note": "its own record has a further note; never the lowest charge", "HSE06": 2.69, "DD-PBE0": 2.41, "r²SCAN": 3.19, "PBEsol": 1.8}, {"member": "Au_Ti, S = 1/2", "note": "its own record has a further note; never the lowest charge", "HSE06": -17.0, "DD-PBE0": -17.0, "r²SCAN": -19.3, "PBEsol": -16.6}, {"member": "Co_Ti, S = 1/2", "note": "its own record has a further note", "HSE06": 2.27, "DD-PBE0": 1.78, "r²SCAN": 1.92, "PBEsol": 0.73}, {"member": "Cr_Ti, S = 1", "note": "its own record has a further note; a core term was replaced from the other methods", "HSE06": 0.92, "DD-PBE0": 0.93, "r²SCAN": 0.82, "PBEsol": 1.28}, {"member": "Ir_Ti, S = 1/2", "note": "its own record has a further note; the PAW file's error in its metal's a is large", "HSE06": 1.04, "DD-PBE0": 1.06, "r²SCAN": 1.24, "PBEsol": 1.2}, {"member": "Mn_Ti, S = 3/2", "note": "its own record has a further note", "HSE06": 1.0, "DD-PBE0": 0.94, "r²SCAN": 0.97, "PBEsol": 0.89}, {"member": "Mo_Ti, S = 1", "note": "its own record has a further note; the PAW file's error in its metal's a is large", "HSE06": 2.29, "DD-PBE0": 2.57, "r²SCAN": 1.52, "PBEsol": 3.0}, {"member": "Os_Ti, S = 1", "note": "its own record has a further note; the PAW file's error in its metal's a is large", "HSE06": 1.16, "DD-PBE0": 1.21, "r²SCAN": 1.22, "PBEsol": 1.45}, {"member": "Re_Ti, S = 3/2", "note": "its own record has a further note; the PAW file's error in its metal's a is large", "HSE06": 1.29, "DD-PBE0": 1.41, "r²SCAN": 1.01, "PBEsol": 1.65}, {"member": "Rh_Ti, S = 1/2", "note": "its own record has a further note", "HSE06": 0.8, "DD-PBE0": 0.7, "r²SCAN": 1.02, "PBEsol": 0.64}, {"member": "Ru_Ti, S = 1", "note": "its own record has a further note", "HSE06": 0.96, "DD-PBE0": 0.99, "r²SCAN": 1.13, "PBEsol": 1.21}, {"member": "Tc_Ti, S = 3/2", "note": "its own record has a further note", "HSE06": 0.93, "DD-PBE0": 0.98, "r²SCAN": 0.89, "PBEsol": 1.28}, {"member": "V_Ti, S = 1/2", "note": "its own record has a further note", "HSE06": 1.29, "DD-PBE0": 1.52, "r²SCAN": 1.59, "PBEsol": 3.19}], "agreement": {"margin": 1.0, "all methods": {"on_each_member's_sign": {"agree": 8, "disagree": 0, "too_close_to_tell": 6}, "on_each_pair's_order": {"agree": 25, "disagree": 2, "too_close_to_tell": 64}}, "DD-PBE0 against HSE06": {"on_each_member's_sign": {"agree": 9, "disagree": 0, "too_close_to_tell": 5}, "on_each_pair's_order": {"agree": 39, "disagree": 0, "too_close_to_tell": 52}, "mean_difference": -0.00286, "mean_absolute_difference_as_percent_of_the_mean_size": 3.6, "mean_absolute_difference_in_changes_between_members_as_percent_of_their_mean_size": 4.0}, "r²SCAN against HSE06": {"on_each_member's_sign": {"agree": 9, "disagree": 0, "too_close_to_tell": 5}, "on_each_pair's_order": {"agree": 35, "disagree": 0, "too_close_to_tell": 56}, "mean_difference": -0.301, "mean_absolute_difference_as_percent_of_the_mean_size": 14.1, "mean_absolute_difference_in_changes_between_members_as_percent_of_their_mean_size": 15.5}, "PBEsol against HSE06": {"on_each_member's_sign": {"agree": 8, "disagree": 0, "too_close_to_tell": 6}, "on_each_pair's_order": {"agree": 32, "disagree": 1, "too_close_to_tell": 58}, "mean_difference": 0.234, "mean_absolute_difference_as_percent_of_the_mean_size": 17.2, "mean_absolute_difference_in_changes_between_members_as_percent_of_their_mean_size": 16.7}}}]}